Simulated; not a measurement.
{"formula": "Y2Rh5Sb2", "space_group": "P4/mmm", "property": "plasma frequency and Fermi velocity", "method": {"name": "r²SCAN", "program": "The DFT code and BoltzTraP2 26.3.1", "known_error": "In our tests on 28 metals, its plasma frequencies missed the measured ones by 13% in the median and were mostly too high, most of all in the magnets Fe and FeSn, at 1.7 and 2.6 times the measured."}, "notes": ["BoltzTraP2 interpolated the bands from 726 irreducible k-points. The sums over the Fermi surface are at 300 K, without spin–orbit coupling. The plasma frequency is Drude's, unscreened. All electrons are taken to have one mean free path λ, which isn't calculated. Correlations that make electrons heavier are left out."], "values": {"plasma_frequency_eV": 2.99, "rms_fermi_velocity_1e5_m_per_s": 2.94, "resistivity_times_mean_free_path_1e-16_ohm_m2": 19.1, "lowest_plasma_frequency_eV": 2.98, "highest_plasma_frequency_eV": 3.03, "resistivity_times_mean_free_path_along_best_axis_1e-16_ohm_m2": 18.2, "resistivity_times_mean_free_path_along_worst_axis_1e-16_ohm_m2": 21.2}, "structure": {"cell": {"a": 4.337, "c": 9.104}, "sites": [["Y", "1a", 0, 0, 0], ["Y", "1b", 0, 0, 0.5], ["Rh", "1c", 0.5, 0.5, 0], ["Rh", "4i", 0, 0.5, 0.2096], ["Sb", "2h", 0.5, 0.5, 0.3457]], "relaxed_in": "r²SCAN", "starting_structure": "a guess, made by putting other elements into a known structure and scaling its cell"}, "ground_state": {"method": "r²SCAN", "program": "dft", "energy_above_hull_meV_per_atom": 173, "magnetic_order": "none"}, "notes_on_the_results": {"notes": ["The plasma frequency is 2.98 eV in the ab plane and 3.03 along c, with a root mean square of 2.99. On their own k-mesh, these sums have 0.76 states per eV and atom at the Fermi level.", "The resistivity times λ is 18.2 × 10⁻¹⁶ Ω m² in the ab plane and 21.2 along c, with a harmonic mean of 19.1."]}, "run_times": {"this_property": ["r²SCAN single point with band energies (9 atoms, 294 k-points, bands at 56 k-points): 13 s on 4 vCPUs (AMD EPYC).", "r²SCAN single point with band energies, 6 runs (9 atoms, 294 k-points): from 8 s (bands at 126 k-points) to 19 s (bands at 726 k-points) on 16 vCPUs (AMD EPYC), summing to 84 s.", "BoltzTraP2, band interpolation and Boltzmann transport, 4 runs (9 atoms): from 3 s (7 bands, 56 irreducible k-points) to 7 s (8 bands, 726 irreducible k-points) on 4 vCPUs (AMD EPYC), summing to 17 s.", "Together these used 24 vCPU-minutes."]}}